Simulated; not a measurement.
{"formula": "LaGdHf2O7", "space_group": "Imma", "property": "magnetic ground state among collinear orders", "method": {"name": "r²SCAN", "program": "dft", "known_error": "On compounds whose moments are Gd's in our tests, it told rightly whether a magnet has a net moment or is an antiferromagnet in 74 of 88, and gave a net moment to 14 of the 68 antiferromagnets. Its competing phases and elements may have used any of our builds. Put on one zero, their energies agreed within 0.13 meV per atom in nine of ten, but about one magnetic run in fifty ended in another state."}, "notes": ["The moments are spins alone, and a site's is that within a sphere whose radius is about 0.4 of its atom's shortest bond.", "The values with spin–orbit coupling rest on a further run, with no atom moved and the spins started along c. All the others leave it out.", "The gap in r²SCAN is typically 20 to 30% too narrow, by our tests.", "With spin–orbit coupling a gap in r²SCAN is usually too narrow, so it needn't be nearer the real one than the gap without."], "caution": "Some of these results are doubtful; see the notes after them.", "values": {"magnetic_order": "antiferromagnetic", "kind_of_order_is_decided_in_this_method": true, "net_moment_μB_per_formula_unit": 0.0, "site_moments_μB": {"Gd": [6.85, -6.85]}, "with_spin_orbit": {"sizes_of_spin_moments_μB": {"Gd": 6.82}}, "without_it_on_the_same_k_points": {"sizes_of_spin_moments_μB": {"Gd": 6.85}}, "list_of_orders": [{"order": "spins opposed in all of the Gd–Gd pairs at 3.77 Å and none at 6.53 Å", "energy_meV_per_magnetic_atom": -1.1}, {"order": "spins opposed in all of the Gd–Gd pairs at 3.77 Å and half at 6.53 Å", "energy_meV_per_magnetic_atom": -1.1}, {"order": "the ground state's order (spins opposed in all of the Gd–Gd pairs at 3.77 Å and all at 6.53 Å)", "energy_meV_per_magnetic_atom": -1.1}, {"order": "spins opposed in half of the Gd–Gd pairs at 3.77 Å and half at 6.53 Å", "energy_meV_per_magnetic_atom": -0.6}, {"order": "parallel spins", "energy_meV_per_magnetic_atom": 0}]}, "structure": {"cell": {"a": 7.529, "b": 7.537, "c": 10.665}, "sites": [["La", "4c", 0.25, 0.25, 0.25], ["Gd", "4a", 0, 0, 0], ["Hf", "4b", 0, 0, 0.5], ["Hf", "4d", 0.25, 0.25, 0.75], ["O", "4e", 0, 0.25, 0.1163], ["O", "4e", 0, 0.25, 0.4178], ["O", "4e", 0, 0.25, 0.8326], ["O", "16j", 0.2095, 0.0435, 0.6236]], "relaxed_in": "r²SCAN", "starting_structure": "a guess, made by putting other elements into another crystal's structure, and relaxing or resizing it with learned potentials"}, "ground_state": {"method": "r²SCAN", "program": "dft", "energy_above_hull_meV_per_atom": 1}, "notes_on_the_results": {"notes": ["By their coarse meshes of k-points, the list's energies can be several meV off.", "Spins are opposed in all of the Gd–Gd pairs at 3.77 Å. The spins form alternating (011) layers, 3.1 Å apart.", "This is the lowest state found from seven collinear starts. The list's distances and energies, per Gd, are from rougher runs with fewer k-points, on the structure relaxed from parallel spins. With the full k-points, and relaxed only where that promised a gain, this state lies 1.1 meV per Gd below parallel spins. Relaxing this order promised next to no gain, so its structure is the one to which the parallel start relaxed. The list leaves out further states, from 0.0 up."]}}